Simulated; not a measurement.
{"material": "Fm-3m MnS(100) on Pnma Ca₂Si(001)", "family": "junctions of semiconductors and insulators", "design": {"substrate": "Ca2Si", "film": "MnS", "fit": 1}, "method": "One abrupt interface between two stoichiometric slabs in vacuum, at 0 K, with the film strained to the substrate. Indices are on the axes of each space group's standard setting. Each crystal was relaxed beforehand in r²SCAN+rVV10 in VASP. The learned potential PET-MAD ranked its faces and endings, and with D3 chose the arrangement, and but for magnetic metals and some other magnets set the film's thinning and inner displacements and each slab's far face, which DFT holds as they are. r²SCAN+rVV10 in our DFT code (PAW, 480 eV, dipole correction) relaxed up to 6 Å on each side of the interface, and the same atoms of each slab alone, for up to three pairs of endings. The values are those of the pair with the highest work of separation less the cost of its two cuts, which is the potential's less what the bare slabs gain in DFT. Band edges are those of the unstrained bulk crystals in HSE06, plus any spin–orbit shift from r²SCAN in VASP, lined up by the atoms' potentials in each slab's middle, and followed to the interface along any field there.", "check_against_measurements": {"summary": "The valence offsets were compared with published measurements on 103 pairs, whatever face was measured, and the conduction offsets on 40, many of them derived from measured gaps. They were 0.91 and 0.93 eV off (root mean square). Half of the valence offsets were within 0.38 eV, but 19 missed by over 1 eV, and the worst by 3.9 eV. Sorted afterwards, those with a face that is said to be made neutral by a partly filled plane, or with a warning of a field, did no better than predicting no change, and those with a gap of over 6 eV were about 1.2 eV off. The work and the dipole are unchecked. About a fifth of the library was added after this comparison: most of its magnets, ordered alloys and semimetals, every crystal of over 24 atoms, and those with Pr, Nd or a noble gas.", "properties": {"valence offset": {"bar": "missed, with a mean error in a change of 0.92 eV, against a bar of 0.35 and 1.76 for predicting no change", "least_change_taken_as_resolved": "0.95 eV"}, "conduction offset": {"bar": "missed, with a mean error in a change of 0.70 eV, against a bar of 0.35 and 1.42 for predicting no change", "least_change_taken_as_resolved": "0.95 eV"}}}, "known_limit": "Our DFT code often warns that a k-mesh, which is shifted off Γ, lacks the crystal's symmetry. For 107 bulk crystals with that warning, the HSE06 gaps were within 0.1 eV of VASP's. Its effect on the slabs is untested.", "warnings": ["HSE06 can miss a magnet's gap by over 1 eV. It makes those of iron(III)'s and chromium(III)'s oxides too wide, and those of manganese(II)'s compounds too narrow.", "Nothing tests how far the two crystals would react in time, or whether this interface could be grown. Other faces, endings or oxygen contents can give very different values."], "caution": "Some of these results are doubtful; see the notes after them.", "substrate": {"formula": "Ca2Si", "space_group": "Pnma", "lattice_lengths_A": [7.59, 4.809, 8.998], "face": "(001)", "cells_in_the_ending": 1, "outer_planes_before_relaxing": "Ca, CaSi at 0.8 Å, CaSi at 2.4 Å", "on_the_relaxed_bare_face": "each element's outermost atom lies at a depth of 0.0 Å for Ca and 0.6 Å for Si", "hse06_gap_eV": 0.68, "r2scan_rvv10_gap_without_spin_orbit_coupling_eV": 0.5, "spin_orbit_coupling_included": false, "bare_ionisation_energy_eV": 2.78, "bare_electron_affinity_eV": 2.11}, "film": {"formula": "MnS", "space_group": "Fm-3m", "lattice_lengths_A": [5.145, 5.145, 5.145], "face": "(100)", "cells_in_the_ending": 1, "outer_planes_before_relaxing": "Mn₂S₂, Mn₂S₂ at 2.6 Å", "on_the_relaxed_bare_face": "each element's outermost atom lies at a depth of 0.0 Å for S and 0.2 Å for Mn", "space_group_note": "The group is that without the spins. The cell was relaxed in a magnetic order of lower symmetry.", "note": "The lattice lengths are the unstrained crystal's, and the bare levels the strained film's.", "hse06_gap_eV": 2.82, "r2scan_rvv10_gap_without_spin_orbit_coupling_eV": 1.64, "spin_orbit_coupling_included": false, "bare_ionisation_energy_eV": 5.31, "bare_electron_affinity_eV": 2.49}, "fit": "4 cells of MnS(100) on 3 of Ca₂Si(001), with [011] along [100], in 109.5 Å² and 202 atoms; the film is strained by +4.1% and −0.7% in the plane and −0.8% along its normal", "values": {"valence_offset_eV": -1.68, "conduction_offset_eV": 0.47, "work_of_separation_J_per_m2": 1.09, "shortest_distance_across_A": 2.47, "interface_dipole_eV": 0.85, "alignment": "straddling (type I), with the lower conduction edge in Ca₂Si and the higher valence edge in Ca₂Si"}, "standard_errors": {}, "definitions": {"valence_offset_eV": "The film's valence edge less the substrate's.", "conduction_offset_eV": "The film's conduction edge less the substrate's.", "work_of_separation_J_per_m2": "The energy to part the interface into two relaxed slabs, with the film still strained.", "shortest_distance_across_A": "The shortest distance between an atom of the substrate and one of the film.", "interface_dipole_eV": "How far joining raises the film's levels against the substrate's, from where a common vacuum level puts them."}, "search": ["the learned potential PET-MAD, with D3's dispersion, relaxed 32 placings, and has a work of separation of 0.99 J/m² for this one", "Ca₂Si ends, before relaxing and in one cell of its face, in Ca, CaSi at 0.8 Å, CaSi at 2.4 Å", "MnS ends, before relaxing and in one cell of its face, in Mn₂S₂, Mn₂S₂ at 2.6 Å", "the potential has no spin, and was given Mg in place of Mn"], "other_endings": [], "bonding": "shortest distance across 2.47 Å (Mn–Si, the film's atom first); contacts within 1.17 times their covalent radii and 0.7 Å of both atoms' shortest: Mn–Si 2.7 per nm² at 2.47 Å, S–Ca 8.2 per nm² at 2.75–3.17 Å, Mn–Ca 3.7 per nm² at 3.25–3.46 Å", "magnetism": ["bulk MnS is antiferromagnetic, with 4.3 µB on Mn, which came lowest from 3 collinear starts in VASP's r²SCAN before it was relaxed, by 76 meV for each magnetic atom; longer and non-collinear orders weren't tried, and the real crystal's may differ", "in our DFT code's spheres, which differ from VASP's, its magnetic atoms nearest the interface have 4.1 to 4.2 µB on Mn, against 4.3 µB on Mn at the bare face; inside the slab they have 4.2 to 4.3 µB on Mn", "MnS's cells are counted as magnetic ones, and its slab's moments needn't cancel", "with spins started as in the bulk, the joined cell has 0.0 µB, and its parts 0.0"], "moments_of_the_structures_atoms_bohr_magnetons": [0.0, 0.0, 0.0, -0.0, 0.0, 0.0, 0.0, -0.0, 0.0, 0.0, 0.0, 0.0, 0.0, 0.0, 0.0, -0.0, 0.0, -0.0, 0.0, -0.0, 0.0, -0.0, 0.0, -0.0, -0.0, -0.0, 0.0, -0.0, 0.01, -0.0, -0.0, 0.0, 0.0, -0.0, 0.0, 0.0, 0.0, -0.0, 0.0, -0.0, 0.0, 0.0, 0.0, -0.0, 0.0, -0.0, 0.0, -0.0, 0.0, 0.0, 0.0, 0.0, 0.0, 0.0, 0.01, 0.0, -0.0, 0.01, -0.02, 0.0, -0.0, 0.0, 0.0, 0.0, 0.0, -0.0, -0.0, 0.0, 0.0, -0.0, -0.0, 0.0, 0.0, -0.0, 0.0, 0.0, 0.0, 0.0, 0.0, 0.0, 0.0, -0.0, -0.0, 0.0, 0.01, 0.0, 0.02, 0.01, -0.01, 0.02, 4.3, 0.02, -4.3, -0.02, 4.34, -0.01, -4.34, 0.01, 4.29, 0.0, -4.29, -0.0, 4.3, -0.0, -4.3, -0.0, 4.22, -0.0, -4.27, -0.0, 4.29, 0.02, -4.31, -0.02, 4.07, -0.02, -4.04, 0.02, 4.3, 0.02, -4.3, -0.02, 4.34, -0.01, -4.34, 0.01, 4.3, 0.0, -4.29, -0.0, 4.3, -0.0, -4.3, 0.0, 4.29, -0.0, -4.25, -0.0, 4.28, 0.02, -4.28, -0.02, 4.06, -0.0, -4.09, 0.02, 4.3, 0.02, -4.3, -0.02, 4.34, -0.01, -4.34, 0.01, 4.3, 0.0, -4.29, -0.0, 4.3, 0.0, -4.3, 0.0, 4.3, -0.0, -4.26, -0.0, 4.26, -0.02, -4.28, -0.01, 4.13, -0.02, -4.19, -0.0, 4.3, 0.02, -4.3, -0.03, 4.34, -0.01, -4.34, 0.01, 4.29, 0.0, -4.29, -0.0, 4.29, -0.0, -4.3, 0.0, 4.3, -0.0, -4.3, -0.01, 4.3, -0.02, -4.25, 0.02, 4.08, 0.0, -4.15, -0.01], "structure": {"cell_A": [[0.0, 7.59, 0.0], [-14.427, 0.0, 0.0], [0.0, 0.0, 51.84]], "symbols": "Ca Si Ca Ca Si Ca Ca Si Ca Ca Si Ca Ca Si Ca Ca Si Ca Ca Si Ca Ca Si Ca Ca Si Ca Ca Si Ca Ca Si Ca Ca Si Ca Ca Si Ca Ca Si Ca Ca Si Ca Ca Si Ca Ca Si Ca Ca Si Ca Ca Si Ca Ca Si Ca Ca Si Ca Ca Si Ca Ca Si Ca Ca Si Ca Ca Si Ca Ca Si Ca Ca Si Ca Ca Si Ca Ca Si Ca Ca Si Ca Mn S Mn S Mn S Mn S Mn S Mn S Mn S Mn S Mn S Mn S Mn S Mn S Mn S Mn S Mn S Mn S Mn S Mn S Mn S Mn S Mn S Mn S Mn S Mn S Mn S Mn S Mn S Mn S Mn S Mn S Mn S Mn S Mn S Mn S Mn S Mn S Mn S Mn S Mn S Mn S Mn S Mn S Mn S Mn S Mn S Mn S Mn S Mn S Mn S Mn S Mn S Mn S Mn S Mn S Mn S Mn S", "substrate_atoms": 90, "positions_from_the_learned_potential_A": [[-6.01, 3.54, 6.53], [-8.42, 1.94, 7.16], [-8.42, 6.58, 7.18], [-6.01, 1.07, 8.65], [-6.02, 5.68, 8.81], [-8.42, 3.68, 9.55], [-8.41, 7.48, 10.82], [-6.01, 1.92, 11.5], [-6.01, 4.97, 11.76], [-8.42, 2.62, 13.11], [-8.42, 5.67, 13.37], [-6.01, 0.15, 14.04], [-6.01, 3.94, 15.32], [-8.42, 1.87, 16.0], [-8.42, 6.42, 16.26], [-6.01, 1.17, 17.61], [-6.01, 5.72, 17.87], [-8.42, 3.65, 18.54], [-8.42, 7.44, 19.82], [-6.01, 1.92, 20.49], [-6.01, 4.97, 20.75], [-8.42, 2.62, 22.11], [-8.42, 5.67, 22.37], [-6.01, 0.13, 23.1], [-6.01, 3.83, 24.29], [-8.42, 1.84, 24.95], [-8.42, 6.5, 25.2], [-6.01, 0.88, 26.91], [-6.01, 5.58, 26.63], [-8.34, 3.85, 27.17], [-1.2, 3.54, 6.53], [-3.61, 1.94, 7.16], [-3.62, 6.58, 7.18], [-1.2, 1.07, 8.65], [-1.21, 5.68, 8.81], [-3.61, 3.68, 9.55], [-3.6, 7.48, 10.82], [-1.2, 1.92, 11.5], [-1.2, 4.97, 11.76], [-3.61, 2.62, 13.11], [-3.61, 5.67, 13.37], [-1.2, 0.15, 14.04], [-1.2, 3.94, 15.32], [-3.61, 1.87, 16.0], [-3.61, 6.42, 16.26], [-1.2, 1.17, 17.61], [-1.2, 5.72, 17.87], [-3.61, 3.65, 18.54], [-3.61, 7.44, 19.82], [-1.2, 1.92, 20.49], [-1.2, 4.97, 20.75], [-3.61, 2.62, 22.11], [-3.61, 5.67, 22.37], [-1.22, 0.12, 23.11], [-1.2, 3.86, 24.34], [-3.61, 1.84, 24.96], [-3.6, 6.51, 25.2], [-1.2, 0.96, 26.86], [-1.25, 5.65, 26.68], [-3.69, 3.86, 27.17], [-10.82, 3.54, 6.53], [-13.23, 1.94, 7.16], [-13.23, 6.58, 7.18], [-10.82, 1.07, 8.65], [-10.83, 5.68, 8.81], [-13.23, 3.68, 9.55], [-13.22, 7.48, 10.82], [-10.82, 1.92, 11.5], [-10.82, 4.97, 11.76], [-13.22, 2.62, 13.11], [-13.22, 5.67, 13.37], [-10.82, 0.15, 14.04], [-10.82, 3.94, 15.32], [-13.22, 1.87, 16.0], [-13.22, 6.42, 16.26], [-10.82, 1.17, 17.61], [-10.82, 5.72, 17.87], [-13.22, 3.65, 18.54], [-13.22, 7.44, 19.82], [-10.82, 1.92, 20.49], [-10.82, 4.97, 20.75], [-13.22, 2.62, 22.11], [-13.22, 5.67, 22.37], [-10.79, 0.12, 23.11], [-10.81, 3.85, 24.34], [-13.23, 1.87, 25.09], [-13.22, 6.49, 25.23], [-10.82, 0.95, 26.87], [-10.77, 5.64, 26.68], [-13.23, 3.97, 27.35], [-13.28, 2.43, 45.13], [-11.47, 4.32, 45.31], [-9.67, 2.43, 45.13], [-0.65, 4.32, 45.31], [-11.47, 4.32, 42.71], [-9.67, 2.42, 42.63], [-0.65, 4.32, 42.71], [-13.27, 2.42, 42.63], [-9.67, 2.43, 40.09], [-0.65, 4.32, 40.09], [-13.27, 2.43, 40.09], [-11.47, 4.32, 40.09], [-0.64, 4.32, 37.53], [-13.26, 2.43, 37.53], [-11.46, 4.32, 37.53], [-9.65, 2.43, 37.53], [-13.24, 2.43, 34.98], [-11.44, 4.32, 34.98], [-9.64, 2.43, 34.98], [-0.62, 4.32, 34.98], [-11.44, 4.34, 32.42], [-9.62, 2.4, 32.46], [-0.63, 4.34, 32.42], [-13.25, 2.38, 32.53], [-2.42, 2.4, 30.09], [-0.53, 4.17, 29.78], [-13.25, 2.32, 30.18], [-11.53, 4.17, 29.79], [-6.06, 2.43, 45.13], [-4.26, 4.32, 45.31], [-2.46, 2.43, 45.13], [-7.87, 4.32, 45.31], [-4.26, 4.32, 42.71], [-2.45, 2.42, 42.63], [-7.86, 4.32, 42.71], [-6.06, 2.42, 42.63], [-2.45, 2.43, 40.09], [-7.86, 4.32, 40.09], [-6.06, 2.43, 40.09], [-4.26, 4.32, 40.09], [-7.85, 4.32, 37.53], [-6.05, 2.43, 37.53], [-4.24, 4.32, 37.53], [-2.44, 2.43, 37.53], [-6.03, 2.43, 34.98], [-4.23, 4.32, 34.98], [-2.42, 2.43, 34.98], [-7.83, 4.32, 34.98], [-4.22, 4.4, 32.42], [-2.45, 2.4, 32.47], [-7.84, 4.4, 32.42], [-6.04, 2.41, 32.41], [-9.64, 2.41, 30.08], [-7.9, 4.33, 29.82], [-6.04, 2.47, 30.0], [-4.16, 4.31, 29.82], [-13.28, 6.22, 45.13], [-11.47, 0.52, 45.31], [-9.67, 6.22, 45.13], [-0.65, 0.52, 45.31], [-11.47, 0.53, 42.71], [-9.67, 6.22, 42.63], [-0.65, 0.53, 42.71], [-13.27, 6.22, 42.63], [-9.67, 6.22, 40.09], [-0.65, 0.53, 40.09], [-13.27, 6.22, 40.09], [-11.47, 0.53, 40.09], [-0.64, 0.53, 37.53], [-13.26, 6.22, 37.53], [-11.46, 0.53, 37.53], [-9.65, 6.22, 37.53], [-13.24, 6.22, 34.98], [-11.44, 0.53, 34.98], [-9.64, 6.22, 34.98], [-0.62, 0.53, 34.98], [-11.41, 0.49, 32.46], [-9.64, 6.25, 32.24], [-0.66, 0.49, 32.46], [-13.25, 6.23, 32.35], [-2.28, 6.18, 29.43], [-0.6, 0.6, 29.68], [-13.25, 6.28, 29.86], [-11.46, 0.6, 29.68], [-6.06, 6.22, 45.13], [-4.26, 0.52, 45.31], [-2.46, 6.22, 45.13], [-7.87, 0.52, 45.31], [-4.26, 0.53, 42.71], [-2.45, 6.22, 42.63], [-7.86, 0.53, 42.71], [-6.06, 6.22, 42.63], [-2.45, 6.22, 40.09], [-7.86, 0.53, 40.09], [-6.06, 6.22, 40.09], [-4.26, 0.53, 40.09], [-7.85, 0.53, 37.53], [-6.05, 6.22, 37.53], [-4.24, 0.53, 37.53], [-2.44, 6.22, 37.53], [-6.03, 6.22, 34.98], [-4.23, 0.53, 34.98], [-2.42, 6.22, 34.98], [-7.83, 0.53, 34.98], [-4.24, 0.49, 32.43], [-2.42, 6.25, 32.24], [-7.83, 0.49, 32.44], [-6.03, 6.28, 32.2], [-9.79, 6.17, 29.42], [-7.86, 0.78, 29.3], [-6.02, 6.13, 29.38], [-4.21, 0.75, 29.33]], "relaxed_positions_A": [[-6.01, 3.54, 6.53], [-8.42, 1.94, 7.16], [-8.42, 6.58, 7.18], [-6.01, 1.07, 8.65], [-6.02, 5.68, 8.81], [-8.42, 3.68, 9.55], [-8.41, 7.48, 10.82], [-6.01, 1.92, 11.5], [-6.01, 4.97, 11.76], [-8.42, 2.62, 13.11], [-8.42, 5.67, 13.37], [-6.01, 0.15, 14.04], [-6.01, 3.94, 15.32], [-8.42, 1.87, 16.0], [-8.42, 6.42, 16.26], [-6.01, 1.17, 17.61], [-6.01, 5.72, 17.87], [-8.42, 3.65, 18.54], [-8.42, 7.44, 19.82], [-6.01, 1.92, 20.49], [-6.01, 4.97, 20.75], [-8.42, 2.62, 22.11], [-8.42, 5.67, 22.37], [-6.04, 0.14, 23.05], [-6.01, 3.81, 24.26], [-8.39, 1.82, 24.95], [-8.4, 6.47, 25.2], [-5.99, 0.94, 26.9], [-5.98, 5.56, 26.6], [-8.25, 3.76, 27.27], [-1.2, 3.54, 6.53], [-3.61, 1.94, 7.16], [-3.62, 6.58, 7.18], [-1.2, 1.07, 8.65], [-1.21, 5.68, 8.81], [-3.61, 3.68, 9.55], [-3.6, 7.48, 10.82], [-1.2, 1.92, 11.5], [-1.2, 4.97, 11.76], [-3.61, 2.62, 13.11], [-3.61, 5.67, 13.37], [-1.2, 0.15, 14.04], [-1.2, 3.94, 15.32], [-3.61, 1.87, 16.0], [-3.61, 6.42, 16.26], [-1.2, 1.17, 17.61], [-1.2, 5.72, 17.87], [-3.61, 3.65, 18.54], [-3.61, 7.44, 19.82], [-1.2, 1.92, 20.49], [-1.2, 4.97, 20.75], [-3.61, 2.62, 22.11], [-3.61, 5.67, 22.37], [-1.22, 0.12, 23.05], [-1.19, 3.84, 24.31], [-3.58, 1.85, 25.01], [-3.6, 6.5, 25.17], [-1.16, 1.01, 26.86], [-1.22, 5.64, 26.64], [-3.66, 3.84, 27.22], [-10.82, 3.54, 6.53], [-13.23, 1.94, 7.16], [-13.23, 6.58, 7.18], [-10.82, 1.07, 8.65], [-10.83, 5.68, 8.81], [-13.23, 3.68, 9.55], [-13.22, 7.48, 10.82], [-10.82, 1.92, 11.5], [-10.82, 4.97, 11.76], [-13.22, 2.62, 13.11], [-13.22, 5.67, 13.37], [-10.82, 0.15, 14.04], [-10.82, 3.94, 15.32], [-13.22, 1.87, 16.0], [-13.22, 6.42, 16.26], [-10.82, 1.17, 17.61], [-10.82, 5.72, 17.87], [-13.22, 3.65, 18.54], [-13.22, 7.44, 19.82], [-10.82, 1.92, 20.49], [-10.82, 4.97, 20.75], [-13.22, 2.62, 22.11], [-13.22, 5.67, 22.37], [-10.76, 0.13, 23.06], [-10.79, 3.82, 24.32], [-13.2, 1.91, 25.14], [-13.2, 6.51, 25.2], [-10.74, 1.01, 26.9], [-10.78, 5.61, 26.64], [-13.22, 3.98, 27.41], [-13.35, 2.44, 45.09], [-11.54, 4.33, 45.27], [-9.74, 2.44, 45.09], [-0.73, 4.33, 45.27], [-11.54, 4.33, 42.67], [-9.74, 2.43, 42.6], [-0.72, 4.33, 42.67], [-13.35, 2.43, 42.59], [-9.74, 2.44, 40.05], [-0.72, 4.33, 40.05], [-13.35, 2.44, 40.05], [-11.54, 4.33, 40.05], [-0.71, 4.33, 37.49], [-13.33, 2.44, 37.49], [-11.53, 4.33, 37.49], [-9.73, 2.44, 37.49], [-13.32, 2.44, 34.94], [-11.51, 4.33, 34.94], [-9.71, 2.44, 34.94], [-0.69, 4.33, 34.94], [-11.48, 4.39, 32.41], [-9.65, 2.41, 32.43], [-0.74, 4.31, 32.34], [-13.3, 2.34, 32.49], [-2.46, 2.32, 30.09], [-0.6, 3.96, 29.81], [-13.2, 2.19, 30.15], [-11.61, 4.11, 29.88], [-6.14, 2.44, 45.09], [-4.33, 4.33, 45.27], [-2.53, 2.44, 45.09], [-7.94, 4.33, 45.27], [-4.33, 4.33, 42.67], [-2.53, 2.43, 42.6], [-7.94, 4.33, 42.67], [-6.13, 2.43, 42.59], [-2.53, 2.44, 40.05], [-7.94, 4.33, 40.05], [-6.13, 2.44, 40.05], [-4.33, 4.33, 40.05], [-7.92, 4.33, 37.49], [-6.12, 2.44, 37.49], [-4.32, 4.33, 37.49], [-2.51, 2.44, 37.49], [-6.1, 2.44, 34.94], [-4.3, 4.33, 34.94], [-2.5, 2.44, 34.94], [-7.91, 4.33, 34.94], [-4.3, 4.46, 32.37], [-2.51, 2.38, 32.46], [-7.88, 4.5, 32.34], [-6.14, 2.47, 32.38], [-9.47, 2.76, 30.11], [-8.11, 4.85, 29.85], [-5.86, 2.45, 30.0], [-4.19, 4.34, 29.87], [-13.35, 6.23, 45.09], [-11.54, 0.53, 45.27], [-9.74, 6.23, 45.09], [-0.73, 0.53, 45.27], [-11.54, 0.54, 42.67], [-9.74, 6.23, 42.6], [-0.72, 0.54, 42.67], [-13.35, 6.23, 42.59], [-9.74, 6.23, 40.05], [-0.72, 0.54, 40.05], [-13.35, 6.23, 40.05], [-11.54, 0.54, 40.05], [-0.71, 0.54, 37.49], [-13.33, 6.23, 37.49], [-11.53, 0.54, 37.49], [-9.73, 6.23, 37.49], [-13.32, 6.23, 34.94], [-11.51, 0.54, 34.94], [-9.71, 6.23, 34.94], [-0.69, 0.54, 34.94], [-11.44, 0.49, 32.35], [-9.72, 6.28, 32.46], [-0.75, 0.47, 32.39], [-13.32, 6.18, 32.37], [-1.83, 5.97, 29.02], [-0.59, 0.44, 29.75], [-13.13, 6.33, 29.93], [-11.39, 0.49, 29.75], [-6.14, 6.23, 45.09], [-4.33, 0.53, 45.27], [-2.53, 6.23, 45.09], [-7.94, 0.53, 45.27], [-4.33, 0.54, 42.67], [-2.53, 6.23, 42.6], [-7.94, 0.54, 42.67], [-6.13, 6.23, 42.59], [-2.53, 6.23, 40.05], [-7.94, 0.54, 40.05], [-6.13, 6.23, 40.05], [-4.33, 0.54, 40.05], [-7.92, 0.54, 37.49], [-6.12, 6.23, 37.49], [-4.32, 0.54, 37.49], [-2.51, 6.23, 37.49], [-6.1, 6.23, 34.94], [-4.3, 0.54, 34.94], [-2.5, 6.23, 34.94], [-7.91, 0.54, 34.94], [-4.3, 0.47, 32.2], [-2.48, 6.22, 32.38], [-7.9, 0.51, 32.47], [-6.11, 6.33, 32.34], [-10.16, 5.97, 29.01], [-7.83, 1.45, 29.01], [-5.97, 5.83, 29.06], [-4.22, 0.73, 29.52]], "largest_force_eV_per_A": 0.078}, "notes_on_the_results": {"warnings": ["The joined cell has rearranged, moving an atom of S in MnS by 1.2 Å, and another search could end elsewhere.", "The crystals have begun to react or mix, and the values include that. These atoms have lost at least half of their shortest bonds to their own crystal, and are bonded to the other: 1 S of MnS (from Mn to Ca)."]}, "run_times": ["structure search with the learned potential PET-MAD and D3 (202 atoms): 209 s on 16 vCPUs (AMD EPYC).", "r²SCAN+rVV10 potentials and edges of a bulk crystal in our DFT code, 2 runs (4 to 12 atoms): 7 to 8 s each on 16 vCPUs (AMD EPYC).", "HSE06 band edges of a bulk crystal in our DFT code, 2 runs (4 to 12 atoms): 10 to 19 s each on 16 vCPUs (Intel Xeon).", "r²SCAN+rVV10 relaxation of a slab in our DFT code, 4 runs (90 to 202 atoms): 59 to 3,862 s each on 16 vCPUs (AMD EPYC, Intel Xeon).", "r²SCAN+rVV10 single point of a slab in our DFT code (202 atoms): 550 s on 60 vCPUs (AMD EPYC).", "r²SCAN+rVV10 single point of a slab in our DFT code, 2 runs (90 to 112 atoms): 59 to 174 s each on 16 vCPUs (AMD EPYC)."]}